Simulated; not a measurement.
{"material": "P2₁/m Ta₂Se₃(10-1) on Pnma Cd₂GeAs₄(001)", "family": "metals on semiconductors and insulators", "design": {"substrate": "Cd2GeAs4", "film": "Ta2Se3", "fit": 1}, "method": "One abrupt interface between two stoichiometric slabs in vacuum, at 0 K, with the film strained to the substrate. Indices are on the axes of each space group's standard setting. Each crystal was relaxed beforehand in r²SCAN+rVV10 in VASP. The learned potential PET-MAD ranked its faces and endings, and with D3 chose the arrangement, and but for magnetic metals and some other magnets set the film's thinning and inner displacements and each slab's far face, which DFT holds as they are. r²SCAN+rVV10 in our DFT code (PAW, 480 eV, dipole correction) relaxed up to 6 Å on each side of the interface, and the same atoms of each slab alone, for up to three pairs of endings. The values are those of the pair with the highest work of separation less the cost of its two cuts, which is the potential's less what the bare slabs gain in DFT. Band edges are those of the unstrained bulk crystals in HSE06, plus any spin–orbit shift, lined up by the atoms' potentials in each slab's middle, and followed to the interface along any field there. The spin–orbit shifts of Cd₂GeAs₄ are from r²SCAN in VASP.", "check_against_measurements": {"summary": "The barriers were compared with published measurements on 249 pairs, whatever face was measured and with a pair's two barriers related by its measured gap, and were 0.45 eV off for electrons and 0.53 for holes (root mean square), with the largest misses on wide gaps. Their differences between two substrates under one metal beat predicting none, though for electrons only narrowly without the gaps of over 5 eV, but those between two metals on one substrate didn't: they were 0.44 eV off against 0.38, though 70% of those measured at 0.2 eV or more had the right sign. The works were compared with those of 62 pairs, mostly from liquid drops on ceramics or glass and then raised by 28% (the median by which the solid metals' calculated surface energies exceed their liquids' measured surface tensions), and were 0.76 J/m² too high on average, most of all on nitrides, SiC and diamond, and their differences were worse than predicting none (1.04 against 0.54 J/m²). The dipole is unchecked. Where two metals' barriers were calculated to differ by 0.65 eV or more, the measured difference was typically a third of that, so a ranking of metals is the calculation's, and may not hold in real contacts. The 25 electron barriers that were calculated at 0.6 eV or less, with 1.5 eV or more for holes, were 0.5 eV too low on average. About a fifth of the library was added after this comparison: most of its magnets, ordered alloys and semimetals, every crystal of over 24 atoms, and those with Pr, Nd or a noble gas. Eleven electron barriers with those metals, seven of them Cr's, were then 0.77 eV off, or 0.43 without Cr on BN, which was 2.2 eV too low. Three more were stopped unfinished.", "properties": {"electron barrier": {"bar": "missed, with an error in a change of substrate of 0.63 eV, against a bar of 0.40 and 1.31 for predicting no change", "least_change_taken_as_resolved": "0.65 eV"}, "hole barrier": {"bar": "missed, with an error in a change of substrate of 0.80 eV, against a bar of 0.40 and 1.71 for predicting no change", "least_change_taken_as_resolved": "0.8 eV"}}, "failed": {"a barrier's change between two metals on one substrate": "an error of 0.44 eV, against a bar of 0.40 and 0.38 for predicting no change", "work of separation": "an error in a change of 1.04 J/m², against a bar of 0.45 and 0.54 for predicting no change"}}, "known_limit": "Against measurements of liquid metals on crystals with a gap, this method's works of separation did worse than predicting no change. They are those of ideal, clean faces, and can be many times the measured ones, above all on diamond, SiC and nitrides.", "warnings": ["Only those faces of Cd₂GeAs₄ that have small cells were tried, so it may have one of lower energy.", "Nothing tests how far the two crystals would react in time, or whether this interface could be grown. Other faces, endings or oxygen contents can give very different values."], "caution": "Some of these results are doubtful; see the notes after them.", "substrate": {"formula": "Cd2GeAs4", "space_group": "Pnma", "lattice_lengths_A": [7.23, 7.416, 12.73], "face": "(001)", "cells_in_the_ending": 1, "outer_planes_before_relaxing": "As₂, Cd₂ at 0.6 Å, GeAs at 1.2 Å, As at 1.7 Å", "on_the_relaxed_bare_face": "each element's outermost atom lies at a depth of 0.0 Å for As, 1.2 Å for Cd and 1.3 Å for Ge", "hse06_gap_eV": 0.73, "r2scan_rvv10_gap_without_spin_orbit_coupling_eV": 0.57, "spin_orbit_coupling_included": true, "bare_ionisation_energy_eV": 4.81, "bare_electron_affinity_eV": 4.08}, "film": {"formula": "Ta2Se3", "space_group": "P2_1/m", "lattice_lengths_A": [6.552, 3.415, 9.216], "face": "(10-1)", "cells_in_the_ending": 1, "outer_planes_before_relaxing": "Se₂, Se at 0.5 Å, Ta at 0.8 Å, Ta₂ at 1.8 Å", "on_the_relaxed_bare_face": "each element's outermost atom lies at a depth of 0.0 Å for Se and 1.0 Å for Ta", "note": "The lattice lengths are the unstrained crystal's, and the bare levels the strained film's.", "bare_work_function_eV": 4.61}, "fit": "3 cells of Ta₂Se₃(10-1) on 2 of Cd₂GeAs₄(001), with [010] along [110], in 107.2 Å² and 172 atoms; the film is strained by +4.9% and +0.7% in the plane and −1.9% along its normal", "values": {"electron_barrier_eV": 0.6, "hole_barrier_eV": 0.13, "work_of_separation_J_per_m2": 0.34, "shortest_distance_across_A": 2.94, "interface_dipole_eV": -0.07}, "standard_errors": {"electron_barrier_eV": 0.2, "hole_barrier_eV": 0.2, "interface_dipole_eV": 0.2}, "definitions": {"electron_barrier_eV": "The substrate's conduction edge less the Fermi level.", "hole_barrier_eV": "The Fermi level less the substrate's valence edge.", "work_of_separation_J_per_m2": "The energy to part the interface into two relaxed slabs, with the film still strained.", "shortest_distance_across_A": "The shortest distance between an atom of the substrate and one of the film.", "interface_dipole_eV": "How far joining raises the film's levels against the substrate's, from where a common vacuum level puts them.", "standard_errors": "Rough allowances for tied endings, a field in a slab, charge in r²SCAN's bands or a semimetal's gap on the k-mesh. They aren't statistical, and leave out the method's own error."}, "search": ["the learned potential PET-MAD, with D3's dispersion, relaxed 32 placings, and has a work of separation of 0.40 J/m² for this one", "Cd₂GeAs₄ ends, before relaxing and in one cell of its face, in As₂, Cd₂ at 0.6 Å, GeAs at 1.2 Å, As at 1.7 Å", "Ta₂Se₃ ends, before relaxing and in one cell of its face, in Se₂, Se at 0.5 Å, Ta at 0.8 Å, Ta₂ at 1.8 Å"], "other_endings": [], "bonding": "shortest distance across 2.94 Å (Se–As, the film's atom first); contacts within 1.17 times their covalent radii and 0.7 Å of both atoms' shortest: Ta–As 0.9 per nm² at 2.99 Å", "structure": {"cell_A": [[7.23, 7.416, 0.0], [-7.23, 7.416, 0.0], [0.0, 0.0, 50.4]], "symbols": "As As Cd Cd Ge As As As As Ge Cd Cd As As As As Cd Cd Ge As As As As Ge Cd Cd As As As As Cd Cd Ge As As As As Ge Cd Cd As As As As Cd Cd Ge As As As As Ge Cd Cd As As As As Cd Cd Ge As As As As Ge Cd Cd As As As As Cd Cd Ge As As As As Ge Cd Cd As As As As Cd Cd Ge As As As As Ge Cd Cd As As As As Cd Cd Ge As As As As Ge Cd Cd As As Se Se Se Ta Ta Ta Ta Se Se Se Se Se Se Ta Ta Ta Ta Se Se Se Se Se Se Ta Ta Ta Ta Se Se Se Se Se Se Ta Ta Ta Ta Se Se Se Se Se Se Ta Ta Ta Ta Se Se Se Se Se Se Ta Ta Ta Ta Se Se Se", "substrate_atoms": 112, "positions_from_the_learned_potential_A": [[0.28, 3.78, 7.48], [0.27, 7.35, 7.47], [2.63, 7.42, 8.61], [2.63, 3.7, 8.62], [-0.47, 9.27, 8.78], [-0.75, 12.98, 8.82], [-2.85, 9.27, 9.35], [2.92, 5.56, 10.52], [0.81, 1.85, 10.9], [0.54, 5.56, 10.93], [-2.92, 7.63, 11.55], [-2.92, 10.92, 11.55], [-0.33, 11.04, 12.13], [-0.33, 7.5, 12.13], [3.29, 3.61, 14.01], [-3.94, 7.51, 14.01], [-6.56, 7.61, 14.58], [0.67, 3.52, 14.58], [4.19, 5.56, 15.18], [-2.79, 9.27, 15.25], [-0.68, 12.98, 15.72], [0.68, 1.85, 16.75], [2.79, 5.56, 17.22], [-4.19, 9.27, 17.29], [6.56, 7.23, 17.89], [-0.67, 11.31, 17.89], [-3.29, 11.22, 18.46], [3.94, 7.32, 18.46], [0.33, 3.81, 20.37], [0.33, 7.32, 20.37], [2.95, 7.23, 20.94], [2.95, 3.9, 20.94], [-0.58, 9.27, 21.55], [-0.83, 12.98, 21.62], [-2.94, 9.27, 22.09], [2.94, 5.56, 23.11], [0.83, 1.85, 23.58], [0.58, 5.56, 23.65], [-2.95, 7.61, 24.26], [-2.95, 10.93, 24.26], [-0.33, 11.03, 24.83], [-0.33, 7.51, 24.83], [3.32, 3.69, 26.75], [-4.03, 7.5, 26.63], [-6.64, 7.56, 27.32], [0.72, 3.5, 27.27], [4.19, 5.58, 28.05], [-2.8, 9.23, 27.82], [-0.67, 12.99, 28.58], [0.73, 1.82, 29.47], [2.84, 5.59, 30.13], [-4.11, 9.25, 29.87], [6.45, 7.37, 30.66], [-0.75, 11.16, 30.64], [-3.31, 11.09, 31.2], [3.91, 7.42, 31.43], [0.28, 11.2, 7.48], [-6.96, 7.35, 7.47], [-4.6, 7.42, 8.61], [2.63, 11.12, 8.62], [-0.47, 1.86, 8.78], [-0.75, 5.56, 8.82], [4.38, 9.27, 9.35], [-4.31, 5.56, 10.52], [0.81, 9.27, 10.9], [0.54, 12.98, 10.93], [4.31, 7.63, 11.55], [-2.92, 3.51, 11.55], [-0.33, 3.62, 12.13], [6.9, 7.5, 12.13], [3.29, 11.03, 14.01], [3.29, 7.51, 14.01], [0.67, 7.61, 14.58], [0.67, 10.93, 14.58], [-3.04, 5.56, 15.18], [4.44, 9.27, 15.25], [-0.68, 5.56, 15.72], [0.68, 9.27, 16.75], [-4.44, 5.56, 17.22], [3.04, 9.27, 17.29], [-0.67, 7.23, 17.89], [-0.67, 3.9, 17.89], [-3.29, 3.81, 18.46], [-3.29, 7.32, 18.46], [0.33, 11.22, 20.37], [-6.91, 7.32, 20.37], [-4.28, 7.23, 20.94], [2.95, 11.31, 20.94], [-0.58, 1.85, 21.55], [-0.83, 5.56, 21.62], [4.29, 9.27, 22.09], [-4.29, 5.56, 23.11], [0.83, 9.27, 23.58], [0.58, 12.98, 23.65], [4.28, 7.61, 24.26], [-2.95, 3.52, 24.26], [-0.33, 3.61, 24.83], [6.91, 7.51, 24.83], [3.24, 10.97, 26.69], [3.32, 7.46, 26.74], [0.72, 7.6, 27.27], [0.63, 11.0, 27.33], [-3.08, 5.55, 27.75], [4.42, 9.25, 27.97], [-0.71, 5.54, 28.26], [0.74, 9.28, 29.48], [-4.43, 5.56, 29.78], [3.09, 9.28, 30.06], [-0.96, 7.4, 30.17], [-0.97, 3.71, 30.21], [-3.39, 3.87, 31.2], [-3.38, 7.32, 31.11], [-5.19, 6.81, 42.79], [5.73, 8.04, 42.93], [-2.5, 4.13, 42.53], [2.2, 11.62, 42.03], [-0.17, 14.01, 41.29], [-0.74, 2.29, 41.14], [-3.11, 4.73, 40.02], [1.53, 12.27, 39.71], [0.59, 0.86, 39.52], [4.37, 9.42, 39.44], [-3.16, 4.79, 37.09], [0.67, 13.41, 36.86], [-0.29, 1.99, 36.79], [4.36, 9.49, 36.51], [1.85, 11.68, 35.41], [-5.75, 7.88, 35.21], [-0.99, 2.68, 34.48], [3.69, 10.13, 34.09], [-4.51, 6.19, 33.82], [6.5, 7.44, 33.7], [-0.37, 11.75, 42.79], [3.32, 5.56, 42.93], [2.32, 9.07, 42.53], [-0.21, 9.14, 42.03], [-2.58, 11.54, 41.29], [4.08, 7.24, 41.14], [1.71, 9.68, 40.02], [-0.88, 9.8, 39.71], [5.41, 5.8, 39.52], [1.96, 6.95, 39.44], [1.69, 9.7, 37.15], [-1.81, 10.89, 36.99], [4.53, 6.92, 36.74], [1.95, 7.03, 36.49], [-0.33, 9.57, 35.37], [-1.05, 12.51, 35.24], [3.82, 7.56, 34.37], [1.27, 7.69, 34.03], [0.25, 11.21, 33.45], [4.0, 4.94, 33.82], [-2.78, 9.28, 42.79], [0.91, 3.09, 42.93], [-0.09, 6.6, 42.53], [-2.62, 6.67, 42.03], [-4.99, 9.06, 41.29], [1.67, 4.76, 41.14], [-0.7, 7.2, 40.02], [-3.29, 7.32, 39.71], [3.0, 3.33, 39.52], [-0.45, 4.48, 39.44], [-0.71, 7.29, 37.11], [-4.16, 8.45, 37.07], [2.09, 4.45, 36.81], [-0.49, 4.58, 36.51], [-2.77, 7.15, 35.41], [-3.53, 10.09, 35.26], [1.42, 5.16, 34.49], [-1.12, 5.23, 34.01], [-2.07, 8.77, 33.6], [1.59, 2.56, 33.65]], "relaxed_positions_A": [[0.28, 3.78, 7.48], [0.27, 7.35, 7.47], [2.63, 7.42, 8.61], [2.63, 3.7, 8.62], [-0.47, 9.27, 8.78], [-0.75, 12.98, 8.82], [-2.85, 9.27, 9.35], [2.92, 5.56, 10.52], [0.81, 1.85, 10.9], [0.54, 5.56, 10.93], [-2.92, 7.63, 11.55], [-2.92, 10.92, 11.55], [-0.33, 11.04, 12.13], [-0.33, 7.5, 12.13], [3.29, 3.61, 14.01], [-3.94, 7.51, 14.01], [-6.56, 7.61, 14.58], [0.67, 3.52, 14.58], [4.19, 5.56, 15.18], [-2.79, 9.27, 15.25], [-0.68, 12.98, 15.72], [0.68, 1.85, 16.75], [2.79, 5.56, 17.22], [-4.19, 9.27, 17.29], [6.56, 7.23, 17.89], [-0.67, 11.31, 17.89], [-3.29, 11.22, 18.46], [3.94, 7.32, 18.46], [0.33, 3.81, 20.37], [0.33, 7.32, 20.37], [2.95, 7.23, 20.94], [2.95, 3.9, 20.94], [-0.58, 9.27, 21.55], [-0.83, 12.98, 21.62], [-2.94, 9.27, 22.09], [2.94, 5.56, 23.11], [0.83, 1.85, 23.58], [0.58, 5.56, 23.65], [-2.95, 7.61, 24.26], [-2.95, 10.93, 24.26], [-0.33, 11.03, 24.83], [-0.33, 7.51, 24.83], [3.3, 3.69, 26.75], [-4.04, 7.51, 26.63], [-6.64, 7.63, 27.33], [0.7, 3.43, 27.28], [4.18, 5.59, 28.04], [-2.81, 9.24, 27.83], [-0.66, 13.0, 28.53], [0.72, 1.83, 29.53], [2.83, 5.59, 30.14], [-4.1, 9.26, 29.87], [6.43, 7.33, 30.66], [-0.82, 11.18, 30.58], [-3.35, 11.09, 31.25], [3.91, 7.41, 31.46], [0.28, 11.2, 7.48], [-6.96, 7.35, 7.47], [-4.6, 7.42, 8.61], [2.63, 11.12, 8.62], [-0.47, 1.86, 8.78], [-0.75, 5.56, 8.82], [4.38, 9.27, 9.35], [-4.31, 5.56, 10.52], [0.81, 9.27, 10.9], [0.54, 12.98, 10.93], [4.31, 7.63, 11.55], [-2.92, 3.51, 11.55], [-0.33, 3.62, 12.13], [6.9, 7.5, 12.13], [3.29, 11.03, 14.01], [3.29, 7.51, 14.01], [0.67, 7.61, 14.58], [0.67, 10.93, 14.58], [-3.04, 5.56, 15.18], [4.44, 9.27, 15.25], [-0.68, 5.56, 15.72], [0.68, 9.27, 16.75], [-4.44, 5.56, 17.22], [3.04, 9.27, 17.29], [-0.67, 7.23, 17.89], [-0.67, 3.9, 17.89], [-3.29, 3.81, 18.46], [-3.29, 7.32, 18.46], [0.33, 11.22, 20.37], [-6.91, 7.32, 20.37], [-4.28, 7.23, 20.94], [2.95, 11.31, 20.94], [-0.58, 1.85, 21.55], [-0.83, 5.56, 21.62], [4.29, 9.27, 22.09], [-4.29, 5.56, 23.11], [0.83, 9.27, 23.58], [0.58, 12.98, 23.65], [4.28, 7.61, 24.26], [-2.95, 3.52, 24.26], [-0.33, 3.61, 24.83], [6.91, 7.51, 24.83], [3.24, 10.98, 26.7], [3.32, 7.48, 26.76], [0.72, 7.68, 27.29], [0.62, 10.93, 27.35], [-3.07, 5.56, 27.76], [4.41, 9.27, 27.99], [-0.69, 5.55, 28.2], [0.73, 9.27, 29.56], [-4.41, 5.58, 29.81], [3.1, 9.29, 30.1], [-0.96, 7.33, 30.2], [-0.97, 3.78, 30.2], [-3.39, 3.9, 31.25], [-3.38, 7.33, 31.16], [-5.12, 6.77, 42.92], [5.8, 7.99, 43.06], [-2.43, 4.09, 42.66], [2.27, 11.57, 42.16], [-0.1, 13.96, 41.42], [-0.68, 2.25, 41.26], [-3.04, 4.69, 40.15], [1.6, 12.23, 39.84], [0.66, 0.81, 39.65], [4.44, 9.38, 39.57], [-3.11, 4.72, 37.23], [0.72, 13.4, 36.94], [-0.28, 2.02, 36.88], [4.38, 9.48, 36.57], [1.9, 11.6, 35.53], [-5.73, 7.98, 35.28], [-1.0, 2.68, 34.54], [3.69, 10.13, 34.14], [-4.53, 6.2, 33.92], [6.5, 7.48, 33.76], [-0.3, 11.71, 42.92], [3.39, 5.52, 43.06], [2.39, 9.03, 42.66], [-0.14, 9.1, 42.16], [-2.51, 11.49, 41.42], [4.14, 7.19, 41.26], [1.78, 9.63, 40.15], [-0.81, 9.75, 39.84], [5.48, 5.76, 39.65], [2.03, 6.91, 39.57], [1.74, 9.67, 37.3], [-1.79, 10.84, 37.02], [4.55, 6.91, 36.84], [1.99, 7.04, 36.54], [-0.18, 9.58, 35.49], [-1.04, 12.55, 35.35], [3.85, 7.56, 34.44], [1.3, 7.68, 34.09], [0.25, 11.26, 33.57], [3.99, 4.96, 33.89], [-2.71, 9.24, 42.92], [0.98, 3.05, 43.06], [-0.02, 6.56, 42.66], [-2.55, 6.63, 42.16], [-4.92, 9.02, 41.42], [1.73, 4.72, 41.26], [-0.63, 7.16, 40.15], [-3.22, 7.28, 39.84], [3.07, 3.29, 39.65], [-0.38, 4.44, 39.57], [-0.67, 7.25, 37.22], [-4.1, 8.41, 37.16], [2.09, 4.46, 36.91], [-0.47, 4.58, 36.57], [-2.77, 7.15, 35.45], [-3.66, 10.05, 35.3], [1.4, 5.14, 34.56], [-1.14, 5.25, 34.09], [-2.07, 8.82, 33.73], [1.55, 2.58, 33.62]], "largest_force_eV_per_A": 0.068}, "notes_on_the_results": {"warnings": ["The Fermi level has reached r²SCAN's own valence band, whose carriers hold it back, so the barriers are less sure. The edges are read just behind the relaxed atoms.", "The comparison with measurements had no search of the whole zone, and took every spin–orbit shift from r²SCAN, so it doesn't test how the edges of Cd₂GeAs₄ are found here."]}, "run_times": ["structure search with the learned potential PET-MAD and D3 (172 atoms): 347 s on 16 vCPUs (AMD EPYC).", "r²SCAN+rVV10 potentials and edges of a bulk crystal in our DFT code (28 atoms): 20 s on 16 vCPUs (AMD EPYC).", "HSE06 band edges of a bulk crystal in our DFT code (28 atoms): 53 s on 60 vCPUs (AMD EPYC).", "r²SCAN+rVV10 relaxation of a slab in our DFT code, 3 runs (60 to 172 atoms): 117 to 743 s each on 16 vCPUs (AMD EPYC).", "r²SCAN+rVV10 single point of a slab in our DFT code (172 atoms): 487 s on 60 vCPUs (Intel Xeon).", "r²SCAN+rVV10 single point of a slab in our DFT code, 2 runs (60 to 112 atoms): 70 to 285 s each on 16 vCPUs (AMD EPYC).", "HSE06 band edges of Cd₂GeAs₄, at listed points and over the zone, in our DFT code (28 atoms): 30 s on 16 vCPUs (AMD EPYC)."]}